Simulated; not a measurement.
{"title": "Diffusion of Mo through NbO-type WN, as an interstitial", "series": ["Guests in NbO-type WN, between the sites", "Mo in conducting nitrides, between the sites"], "method": "Plane-wave PAW DFT in our DFT code, in a neutral periodic cell of the ideal crystal, of fixed size, at 0 K, with no zero-point energy or spin–orbit coupling. The learned potentials PET-MAD-S 1.6 and PET-OMat-S 1.0 proposed starting structures, and give none of the values. r²SCAN relaxed them with quicker settings: a 2×2×2 k-mesh, a smearing of 0.2 eV, coarser grids, larger cores for a host's late metals, and plane waves that fade out around 390 eV. r²SCAN's energies are single points at those structures, on a 6×6×6 mesh (interpolated from a coarser one) with that cutoff at 510 eV and a search for lower electronic and magnetic states, and are extrapolated from a smearing of 0.1 eV to none. PBEsol, RPBE and optB86b-vdW gave single points on the coarse mesh, with spin only where r²SCAN has moments and with those structures stretched to each one's own lattice, and take r²SCAN's correction for the mesh. ", "search": "As the barrier was high, each potential first led a narrow search of its own. Since a low form had been set aside, a wider search let a displaced atom go about 5.8 Å from the guest, in place of 4.7. That one is kept, and with the quicker settings its highest saddle lay 1.85 eV lower in r²SCAN. In it the potential found 41 forms and tried 141 paths between them. Over all the searches, r²SCAN made 70 relaxations, screened the saddles that could matter by single points, and made 27 climbing-image elastic bands, from bent starts. No saddle's vibrations were calculated. The search lets the guest push out a host atom that stays near, but adds no other defect to the ideal crystal. This is diffusion through the perfect lattice, while in a real film grain boundaries are often much faster.", "definitions": "The migration barrier is the highest saddle of the lowest path found on which the guest can travel without end, over the defect's lowest form. The highest saddle over the guest's own element is the solution energy plus the barrier. The guest comes from body-centred cubic Mo. A relaxation volume is by how much the defect would swell a free crystal, and directions are on the conventional cell's three axes.", "known_errors": "Interstitials' barriers in compounds haven't been checked against measurements. In tests, a final mesh 1.6 times as dense moved 9 barriers by 0.01 eV on average (0.4% of their size, and 0.03 eV at most), and 21 vacancies' formation energies by 0.03 eV on average (1.4% of their size, and 0.13 eV at most). Cells of twice the size moved 14 barriers by 0.09 eV on average (3.0% of their size, and 0.39 eV at most), and 12 vacancies' formation energies by 0.07 eV on average (2.3% of their size, and 0.29 eV at most). VASP in our DFT code's place moved 7 barriers by 0.01 eV on average (0.3% of their size, and 0.02 eV at most), and 4 vacancies' formation energies by 0.01 eV on average (0.3% of their size, and 0.02 eV at most). The search can miss a lower path or form. Of 53 routes that a test searched again, twice as hard and with other potentials, 4 ended with a saddle or a resting form over 0.1 eV lower, and 2 with one that much higher, by up to 23% of the barrier. ", "host": {"name": "NbO-type WN", "structure": "NbO type, which is rock salt with ordered vacancies on a quarter of both sites", "space_group": "Pm-3m (221)", "r²SCAN lattice constants, Å": [4.101, 4.101, 4.101], "r²SCAN bulk modulus, GPa": 371, "supercell": "96 sites, at least 11.6 Å from their images", "formation energy, eV per atom": {"r²SCAN": -0.48, "PBEsol": -0.55, "RPBE": -0.24, "optB86b-vdW": -0.54}, "r²SCAN mean Bader charges, e": {"W": 1.51, "N": -1.51}, "r²SCAN chemical potentials, in eV from the pure elements'": {"W-rich": {"W": 0.0, "N": -0.96}, "N-rich": {"W": -0.96, "N": 0.0}}}, "values": {"migration barrier, eV": {"r²SCAN": 5.5, "PBEsol": 5.64, "RPBE": 5.3, "optB86b-vdW": 5.4}, "solution energy, eV": {"r²SCAN": 0.4, "PBEsol": 0.03, "RPBE": 0.51, "optB86b-vdW": 0.15}, "highest saddle over the guest's own element, eV": {"r²SCAN": 5.9, "PBEsol": 5.68, "RPBE": 5.82, "optB86b-vdW": 5.55}, "directions": "That barrier is for travel in all three dimensions.", "agreement": "r²SCAN, PBEsol, RPBE and optB86b-vdW put the migration barrier from 5.30 to 5.64 eV, a spread of 6% of r²SCAN's value."}, "rates": {"about": "Each is log₁₀ of a rate in s⁻¹, as ν exp(−E/kT) with that functional's energy. ν is 4 THz, the frequency in a sine-shaped well of the limiting hop's r²SCAN height, length and mass. That leaves out the entropy and the number of equivalent hops, which can add two or more decades, and an error of 0.1 eV is 0.75 decades at 400 °C.", "one interstitial's passages over the highest saddle": {"100 °C": {"r²SCAN": -61.7, "PBEsol": -63.6, "RPBE": -59.0, "optB86b-vdW": -60.4}, "400 °C": {"r²SCAN": -28.6, "PBEsol": -29.7, "RPBE": -27.1, "optB86b-vdW": -27.9}, "800 °C": {"r²SCAN": -13.2, "PBEsol": -13.9, "RPBE": -12.3, "optB86b-vdW": -12.8}}}, "the lowest form, in r²SCAN": {"form": "The guest lies off the sites, 1.98 Å from the nearest.", "guest's nearest atoms' distances, Å": {"N": [2.14, 2.14, 2.15, 2.15, 2.16, 2.17]}, "guest's Bader charge, e": 1.39, "guest's Bader volume, Å³": 10.4, "guest's moment, μB": 0.0, "relaxation volume, Å³": 7.8, "atoms around the guest (x y z from it, Å)": "N -2.14 -0.09 0.01; N 0.09 2.14 0.00; N 0.08 -0.08 -2.15; N 0.08 -0.08 2.15; N 2.16 -0.08 0.01; N 0.08 -2.16 0.00; W -1.99 1.99 0.00; W -1.96 -0.08 -2.07; W 0.07 1.96 2.07; W 0.07 2.05 -2.08; W -2.05 -0.08 2.09; W 2.16 2.01 0.00; W -2.02 -2.16 0.00; W 2.11 -0.08 -2.09; W 0.07 -2.12 2.09; W 0.07 -2.21 -2.09; W 2.21 -0.08 2.10; W 2.18 -2.18 0.00"}, "the highest saddle, in r²SCAN": {"on a hop in which": "an atom of W moves 2.61 Å", "guest's nearest atoms' distances, Å": {"N": [2.12, 2.14, 2.14, 2.16, 2.22], "W": [2.69, 2.71]}, "guest's Bader charge, e": 1.1, "guest's Bader volume, Å³": 11.1, "guest's moment, μB": -0.01, "relaxation volume, Å³": 12.4, "atoms around the guest (x y z from it, Å)": "N -0.22 2.10 0.00; N -0.25 -0.02 -2.13; N -0.23 -0.03 2.13; N -0.25 -2.14 0.01; N -2.22 -0.06 0.00; W 2.47 -1.08 -0.05; W 1.88 1.95 0.00; W 1.84 0.17 2.11; W 1.80 0.06 -2.18; W -0.16 -2.10 -1.98; W -0.33 -2.11 1.98; W -0.21 2.04 2.09; W -0.21 2.06 -2.09; W -2.30 2.06 -0.01; W -2.32 -0.03 -2.08; W -2.31 -0.04 2.09; W -2.34 -2.17 0.02; N 1.87 -2.04 1.96"}, "path": {"about": "Energies here are r²SCAN's with the quicker settings, over form A, which is the lowest with the final ones. These hops can be repeated without end, and each round advances the guest by 2.9 Å along [1 0 -1] on average.", "forms": {"A": {"energy, eV": 0.0, "form": "The guest lies off the sites, 1.98 Å from the nearest."}, "B": {"energy, eV": 1.56, "form": "The guest lies off the sites, 1.71 Å from the nearest. Empty or shared site: N (1.7 Å from the guest). An atom of N (3.4 Å from the guest) lies off the sites, 2.2 Å from an atom of W."}, "C": {"energy, eV": 2.83, "form": "The guest lies off the sites, 1.71 Å from the nearest. Empty or shared sites: N (1.7 Å from the guest), W (2.6 Å from the guest). An atom of N (3.4 Å from the guest) lies off the sites, 2.08 Å from an atom of W. An atom of W (3.4 Å from the guest) lies off the sites, 2.08 Å from an atom of N."}, "D": {"energy, eV": 1.75, "form": "The guest is on a site of W, 0.14 Å from its centre. Empty or shared site: N (2.1 Å from the guest). An atom of N (2.2 Å from the guest) lies off the sites, 2.18 Å from an atom of W. An atom of W (2.7 Å from the guest) lies off the sites, 2.11 Å from an atom of N."}, "E": {"energy, eV": 3.79, "form": "The guest is on a site of W, 0.36 Å from its centre. Empty or shared site: N (2.3 Å from the guest). An atom of N lies off the sites, 1.85 Å from the guest. An atom of W (2.9 Å from the guest) lies off the sites, 1.98 Å from an atom of N."}, "F": {"energy, eV": 0.46, "form": "The guest is on a site of W, 0.05 Å from its centre. An atom of W (2.7 Å from the guest) lies off the sites, 2.12 Å from an atom of N."}}, "hops": [{"from": "A", "to": "B", "in which": "an atom of N moves 2.93 Å", "top, eV": 3.79}, {"from": "B", "to": "C", "in which": "an atom of W moves 2.61 Å", "top, eV": 5.74}, {"from": "C", "to": "D", "in which": "the guest moves 2.61 Å", "top, eV": 5.49}, {"from": "D", "to": "E", "in which": "an atom of N moves 1.43 Å", "top, eV": 4.08}, {"from": "E", "to": "F", "in which": "an atom of N moves 1.67 Å", "top, eV": 3.91}, {"from": "F", "to": "E", "in which": "an atom of N moves 1.67 Å", "top, eV": 3.91}, {"from": "E", "to": "D", "in which": "an atom of N moves 1.43 Å", "top, eV": 4.08}, {"from": "D", "to": "C", "in which": "the guest moves 2.61 Å", "top, eV": 5.49}, {"from": "C", "to": "B", "in which": "an atom of W moves 2.61 Å", "top, eV": 5.74}, {"from": "B", "to": "A", "in which": "an atom of N moves 2.93 Å", "top, eV": 3.79}]}, "run_times": ["r²SCAN relaxation of the perfect supercell, in our DFT code (96 atoms): 46 s on 16 vCPUs (AMD EPYC).", "r²SCAN single points at the full cutoff, on the fine mesh with a search for lower electronic states, and on the coarse mesh, in our DFT code, 4 runs (96 to 97 atoms): 579 to 2,704 s each on 16 vCPUs (AMD EPYC, Intel Xeon).", "single points in PBEsol, RPBE, optB86b-vdW, in our DFT code, 2 runs (96 to 97 atoms): 85 to 3,335 s each on 8 vCPUs (AMD EPYC, Intel Xeon).", "relaxations of a reference crystal or molecule in each functional, in our DFT code, 8 runs (1 to 6 atoms): 6 to 14 s each on 8 vCPUs (AMD EPYC).", "a search for forms and paths with the learned potential PET-OMat-S 1.0, which only proposes structures, 2 runs (97 atoms): 2,191 to 2,418 s each on 8 vCPUs (AMD EPYC).", "a stretch of the search for the lowest path, which is many r²SCAN relaxations and elastic bands, in our DFT code, 12 runs (97 atoms): 14 to 4,128 s each on 16 vCPUs (AMD EPYC, Intel Xeon).", "a search for forms and paths with the learned potential PET-MAD-S 1.6, which only proposes structures (97 atoms): 4,544 s on 8 vCPUs (AMD EPYC).", "single points in HSE06, in our DFT code (97 atoms): 75 s on one H100."]}